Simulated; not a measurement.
{"series": "Pairs of an interstitial O with a defect between the sites in 4H-SiC, at the charge 0", "what_changes": "the partner", "about": "These values are gathered from the members' own records, and the series may have further members that aren't given here. A pair of members is compared in the methods that have both. The methods disagree on it if two put it in opposite orders, each by more than any stated margin, and it's otherwise too close to tell if one is within that margin. Signs are counted likewise. A percentage is null where the mean size is within the margin. Agreement between methods doesn't show that they're right.", "quantities": [{"quantity": "the relaxation volume, in Å³", "methods_and_checks": ["Plane-wave PAW DFT, from supercells' stresses, with each method on its own lattice. Against measurements, and as a share of their mean size, HSE06 missed the volumes of 12 dopants in Si, Ge, GaAs and diamond by 20% on average, the pressure shifts of 16 levels in Si, Ge, GaAs and InP by 19%, and the traceless dipoles of 6 defects in Si and diamond by 26%, with every clear sign right. Most of those levels' shifts are largely the band's own. No other host was checked, and so no oxide or nitride."], "members": [{"member": "an interstitial C", "HSE06": 17.7, "DD-r²SCAN": 17.9, "r²SCAN": 18.2}, {"member": "an interstitial O", "HSE06": 16.1, "DD-r²SCAN": 16.2, "r²SCAN": 16.6}], "agreement": {"margin": 0.7, "all methods": {"on_each_member's_sign": {"agree": 2, "disagree": 0}, "on_each_pair's_order": {"agree": 1, "disagree": 0}}, "DD-r²SCAN against HSE06": {"on_each_member's_sign": {"agree": 2, "disagree": 0}, "on_each_pair's_order": {"agree": 1, "disagree": 0}, "mean_difference": 0.15, "mean_absolute_difference_as_percent_of_the_mean_size": 0.9, "mean_absolute_difference_in_changes_between_members_as_percent_of_their_mean_size": 6.3}, "r²SCAN against HSE06": {"on_each_member's_sign": {"agree": 2, "disagree": 0}, "on_each_pair's_order": {"agree": 1, "disagree": 0}, "mean_difference": 0.5, "mean_absolute_difference_as_percent_of_the_mean_size": 3.0, "mean_absolute_difference_in_changes_between_members_as_percent_of_their_mean_size": 0.0}}}]}